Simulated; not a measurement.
{"material": "P2₁2₁2 Pd₇Se₄(100) on Cmcm Ta₃N₅(110)", "family": "metals on semiconductors and insulators", "design": {"substrate": "Ta3N5", "film": "Pd7Se4", "fit": 1}, "method": "One abrupt interface between two stoichiometric slabs in vacuum, at 0 K, with the film strained to the substrate. Indices are on the axes of each space group's standard setting. Each crystal was relaxed beforehand in r²SCAN+rVV10 in VASP. The learned potential PET-MAD ranked its faces and endings, and with D3 chose the arrangement, and but for magnetic metals and some other magnets set the film's thinning and inner displacements and each slab's far face, which DFT holds as they are. r²SCAN+rVV10 in our DFT code (PAW, 480 eV, dipole correction) relaxed up to 6 Å on each side of the interface, and the same atoms of each slab alone, for up to three pairs of endings. The values are those of the pair with the highest work of separation less the cost of its two cuts, which is the potential's less what the bare slabs gain in DFT. That pair's bare film is then compared, by its shape, with a table, made once beforehand, of the substrates that this library's calculations relaxed for the same cut of its face. Here the most like of them lies clearly above the lowest in a cell that tiles this one, of those with no more paired anions. So the film is also started from that lowest slab, strained to fit, and relaxed and run in the same way as the search's. It ends 0.13 J/m² lower, so the work of separation, the film's bare levels and the dipole are that film's. Band edges are those of the unstrained bulk crystals in HSE06, plus any spin–orbit shift, lined up by the atoms' potentials in each slab's middle, and followed to the interface along any field there. The spin–orbit shifts of Ta₃N₅ are from r²SCAN in VASP.", "check_against_measurements": {"summary": "The barriers were compared with published measurements on 249 pairs, whatever face was measured and with a pair's two barriers related by its measured gap, and were 0.45 eV off for electrons and 0.53 for holes (root mean square), with the largest misses on wide gaps. Their differences between two substrates under one metal beat predicting none, though for electrons only narrowly without the gaps of over 5 eV, but those between two metals on one substrate didn't: they were 0.44 eV off against 0.38, though 70% of those measured at 0.2 eV or more had the right sign. The works were compared with those of 62 pairs, mostly from liquid drops on ceramics or glass and then raised by 28% (the median by which the solid metals' calculated surface energies exceed their liquids' measured surface tensions), and were 0.76 J/m² too high on average, most of all on nitrides, SiC and diamond, and their differences were worse than predicting none (1.04 against 0.54 J/m²). The dipole is unchecked. Where two metals' barriers were calculated to differ by 0.65 eV or more, the measured difference was typically a third of that, so a ranking of metals is the calculation's, and may not hold in real contacts. The 25 electron barriers that were calculated at 0.6 eV or less, with 1.5 eV or more for holes, were 0.5 eV too low on average. About a fifth of the library was added after this comparison: most of its magnets, ordered alloys and semimetals, every crystal of over 24 atoms, and those with Pr, Nd or a noble gas. Eleven electron barriers with those metals, seven of them Cr's, were then 0.77 eV off, or 0.43 without Cr on BN, which was 2.2 eV too low. Three more were stopped unfinished.", "properties": {"electron barrier": {"bar": "missed, with an error in a change of substrate of 0.63 eV, against a bar of 0.40 and 1.31 for predicting no change", "least_change_taken_as_resolved": "0.65 eV"}, "hole barrier": {"bar": "missed, with an error in a change of substrate of 0.80 eV, against a bar of 0.40 and 1.71 for predicting no change", "least_change_taken_as_resolved": "0.8 eV"}}, "failed": {"a barrier's change between two metals on one substrate": "an error of 0.44 eV, against a bar of 0.40 and 0.38 for predicting no change", "work of separation": "an error in a change of 1.04 J/m², against a bar of 0.45 and 0.54 for predicting no change"}}, "known_limit": "Against measurements of liquid metals on crystals with a gap, this method's works of separation did worse than predicting no change. They are those of ideal, clean faces, and can be many times the measured ones, above all on diamond, SiC and nitrides. Our DFT code often warns that a k-mesh, which is shifted off Γ, lacks the crystal's symmetry. For 107 bulk crystals with that warning, the HSE06 gaps were within 0.1 eV of VASP's. Its effect on the slabs is untested.", "warnings": ["Nothing tests how far the two crystals would react in time, or whether this interface could be grown. Other faces, endings or oxygen contents can give very different values."], "caution": "Some of these results are doubtful; see the notes after them.", "substrate": {"formula": "Ta3N5", "space_group": "Cmcm", "lattice_lengths_A": [3.874, 10.24, 10.272], "face": "(110)", "cells_in_the_ending": 1, "outer_planes_before_relaxing": "N₃, Ta₃ at 0.6 Å, N₂ at 0.9 Å, N₂ at 1.3 Å", "on_the_relaxed_bare_face": "each element's outermost atom lies at a depth of 0.0 Å for N and 0.5 Å for Ta", "hse06_gap_eV": 2.23, "r2scan_rvv10_gap_without_spin_orbit_coupling_eV": 1.58, "spin_orbit_coupling_included": true, "bare_ionisation_energy_eV": 6.24, "bare_electron_affinity_eV": 4.01}, "film": {"formula": "Pd7Se4", "space_group": "P2_12_12", "lattice_lengths_A": [6.988, 10.298, 5.315], "face": "(100)", "cells_in_the_ending": 1, "outer_planes_before_relaxing": "Pd, PdSe at 0.9 Å, Pd₂ at 1.4 Å, PdSe₂ at 2.2 Å", "on_the_relaxed_bare_face": "each element's outermost atom lies at a depth of 0.0 Å for Se and 0.6 Å for Pd", "note": "The lattice lengths are the unstrained crystal's, and the bare levels the strained film's.", "bare_work_function_eV": 5.19}, "fit": "1 cell of Pd₇Se₄(100) on 1 of Ta₃N₅(110), with [001] along [1-10], in 56.2 Å² and 156 atoms; the film is strained by +3.0% and −0.3% in the plane and −2.5% along its normal", "values": {"electron_barrier_eV": 0.58, "hole_barrier_eV": 1.65, "work_of_separation_J_per_m2": 1.52, "shortest_distance_across_A": 2.15, "interface_dipole_eV": 0.6}, "standard_errors": {}, "definitions": {"electron_barrier_eV": "The substrate's conduction edge less the Fermi level.", "hole_barrier_eV": "The Fermi level less the substrate's valence edge.", "work_of_separation_J_per_m2": "The energy to part the interface into two relaxed slabs, with the film still strained.", "shortest_distance_across_A": "The shortest distance between an atom of the substrate and one of the film.", "interface_dipole_eV": "How far joining raises the film's levels against the substrate's, from where a common vacuum level puts them."}, "search": ["the learned potential PET-MAD, with D3's dispersion, relaxed 48 placings of 3 pairs of endings, and has a work of separation of 1.75 J/m² for this one, against its own bare slabs", "Ta₃N₅ ends, before relaxing and in one cell of its face, in N₃, Ta₃ at 0.6 Å, N₂ at 0.9 Å, N₂ at 1.3 Å", "Pd₇Se₄ ends, before relaxing and in one cell of its face, in Pd, PdSe at 0.9 Å, Pd₂ at 1.4 Å, PdSe₂ at 2.2 Å", "Pd₇Se₄ is chiral, and the search may have laid it in either hand"], "other_endings": ["with Pd₇Se₄ ending in PdSe, Pd₂ at 0.6 Å, PdSe₂ at 1.3 Å, Pd₂ at 2.1 Å, the search's own cells rank 0.25 J/m² behind in the same DFT, and that pair was taken no further", "with Pd₇Se₄ ending in Se, Pd₂ at 0.5 Å, PdSe₂ at 1.2 Å, Pd₂ at 2.0 Å, the search's own cells rank 0.48 J/m² behind in the same DFT, and that pair was taken no further"], "bonding": "shortest distance across 2.15 Å (Pd–N, the film's atom first); contacts within 1.17 times their covalent radii and 0.7 Å of both atoms' shortest: Pd–N 10.7 per nm² at 2.15–2.41 Å, Se–Ta 3.6 per nm² at 2.74–2.77 Å, Pd–Ta 5.3 per nm² at 2.78 Å", "structure": {"cell_A": [[5.474, 0.0, 0.0], [0.0, 10.272, 0.0], [0.0, 0.0, 51.2]], "symbols": "N N N Ta Ta Ta N N N N Ta Ta Ta N N N N N N Ta Ta Ta N N N N Ta Ta Ta N N N N N N Ta Ta Ta N N N N Ta Ta Ta N N N N N N Ta Ta Ta N N N N Ta Ta Ta N N N N N N Ta Ta Ta N N N N Ta Ta Ta N N N N N N Ta Ta Ta N N N N Ta Ta Ta N N N N N N Ta Ta Ta N N N N Ta Ta Ta N N N Se Pd Pd Pd Se Se Pd Pd Se Pd Pd Se Pd Pd Pd Se Se Pd Pd Se Pd Pd Se Pd Pd Pd Se Se Pd Pd Se Pd Pd Se Pd Pd Pd Se Se Pd Pd Se Pd Pd", "substrate_atoms": 112, "positions_from_the_learned_potential_A": [[0.02, 9.51, 6.69], [0.02, 5.9, 6.69], [0.72, 2.57, 6.99], [0.86, 7.7, 7.22], [1.36, 4.5, 7.41], [1.37, 0.64, 7.41], [2.43, 9.01, 7.53], [2.42, 6.4, 7.53], [3.3, 1.21, 7.89], [3.3, 3.93, 7.88], [4.07, 5.76, 8.17], [4.07, 9.65, 8.17], [4.64, 2.57, 8.44], [5.16, 7.7, 8.71], [0.37, 0.75, 8.98], [0.37, 4.38, 8.98], [3.91, 9.51, 10.28], [3.91, 5.9, 10.28], [4.57, 2.57, 10.54], [4.96, 7.7, 10.74], [0.09, 4.53, 10.97], [0.09, 0.61, 10.97], [0.92, 9.05, 11.32], [0.92, 6.36, 11.32], [1.83, 1.22, 11.59], [1.83, 3.91, 11.59], [2.66, 5.75, 11.9], [2.66, 9.66, 11.9], [3.27, 2.57, 12.13], [3.65, 7.7, 12.28], [4.33, 0.76, 12.54], [4.33, 4.38, 12.54], [2.53, 9.52, 13.92], [2.53, 5.89, 13.92], [3.21, 2.57, 14.18], [3.6, 7.7, 14.33], [4.2, 4.52, 14.56], [4.2, 0.62, 14.56], [5.03, 9.05, 14.87], [5.03, 6.36, 14.87], [0.46, 1.22, 15.21], [0.46, 3.91, 15.21], [1.29, 5.75, 15.53], [1.29, 9.66, 15.53], [1.89, 2.57, 15.75], [2.28, 7.7, 15.9], [2.96, 0.76, 16.16], [2.96, 4.38, 16.16], [1.16, 9.52, 17.55], [1.16, 5.89, 17.55], [1.84, 2.57, 17.81], [2.23, 7.7, 17.95], [2.83, 4.52, 18.18], [2.83, 0.62, 18.18], [3.66, 9.05, 18.49], [3.66, 6.36, 18.49], [4.56, 1.22, 18.84], [4.56, 3.91, 18.84], [5.39, 5.75, 19.15], [5.39, 9.66, 19.15], [0.52, 2.57, 19.38], [0.91, 7.7, 19.52], [1.59, 0.76, 19.78], [1.59, 4.38, 19.78], [5.26, 9.52, 21.17], [5.26, 5.89, 21.17], [0.47, 2.57, 21.43], [0.86, 7.7, 21.57], [1.46, 4.52, 21.8], [1.46, 0.62, 21.8], [2.29, 9.05, 22.12], [2.29, 6.36, 22.12], [3.19, 1.22, 22.46], [3.19, 3.91, 22.46], [4.02, 5.75, 22.77], [4.02, 9.66, 22.77], [4.63, 2.57, 23.0], [5.01, 7.7, 23.15], [0.22, 0.76, 23.41], [0.22, 4.38, 23.41], [3.89, 9.52, 24.79], [3.89, 5.89, 24.79], [4.58, 2.57, 25.05], [4.96, 7.7, 25.2], [0.09, 4.52, 25.43], [0.09, 0.62, 25.43], [0.93, 9.05, 25.72], [0.92, 6.36, 25.73], [1.82, 1.23, 26.06], [1.82, 3.91, 26.06], [2.65, 5.73, 26.35], [2.66, 9.68, 26.35], [3.28, 2.56, 26.62], [3.65, 7.71, 26.76], [4.32, 0.76, 27.05], [4.32, 4.37, 27.05], [2.44, 9.53, 28.38], [2.44, 5.9, 28.36], [3.14, 2.54, 28.69], [3.54, 7.72, 28.77], [4.19, 4.47, 29.08], [4.17, 0.6, 29.14], [5.01, 9.05, 29.33], [4.9, 6.34, 29.47], [0.42, 1.23, 29.78], [0.44, 3.88, 29.65], [1.35, 5.73, 29.95], [1.35, 9.56, 29.96], [1.92, 2.57, 30.26], [2.12, 7.7, 30.34], [2.87, 0.69, 30.69], [2.82, 4.42, 30.63], [3.99, 0.82, 44.51], [0.23, 9.47, 43.94], [2.02, 5.27, 43.59], [4.03, 2.99, 43.39], [1.14, 3.01, 43.56], [2.07, 7.81, 43.75], [2.19, 0.76, 42.91], [0.11, 6.88, 42.62], [3.95, 5.21, 42.12], [3.72, 8.89, 42.24], [0.31, 3.73, 41.33], [0.29, 10.26, 41.4], [3.98, 1.54, 40.95], [2.01, 5.81, 40.66], [0.23, 8.12, 40.11], [2.88, 8.09, 40.09], [2.14, 2.82, 40.04], [2.01, 0.12, 39.53], [3.89, 4.29, 39.25], [0.28, 5.83, 38.91], [0.14, 2.1, 38.82], [3.93, 7.23, 37.99], [3.8, 0.7, 37.9], [0.18, 9.43, 37.56], [2.07, 5.25, 37.28], [3.83, 2.95, 36.7], [1.11, 2.97, 36.66], [2.02, 8.11, 36.72], [2.02, 0.67, 36.15], [0.19, 6.77, 35.89], [3.87, 5.17, 35.56], [3.92, 9.01, 35.44], [0.13, 3.78, 34.46], [0.24, 0.13, 34.49], [3.81, 1.61, 34.15], [2.07, 5.78, 34.06], [0.26, 8.15, 33.38], [2.87, 8.12, 33.38], [1.82, 2.64, 33.01], [1.94, 0.08, 32.63], [3.78, 4.09, 32.46], [0.23, 5.78, 32.47], [5.04, 1.4, 31.76], [3.83, 7.05, 31.46]], "relaxed_positions_A": [[0.02, 9.51, 6.69], [0.02, 5.9, 6.69], [0.72, 2.57, 6.99], [0.86, 7.7, 7.22], [1.36, 4.5, 7.41], [1.37, 0.64, 7.41], [2.43, 9.01, 7.53], [2.42, 6.4, 7.53], [3.3, 1.21, 7.89], [3.3, 3.93, 7.88], [4.07, 5.76, 8.17], [4.07, 9.65, 8.17], [4.64, 2.57, 8.44], [5.16, 7.7, 8.71], [0.37, 0.75, 8.98], [0.37, 4.38, 8.98], [3.91, 9.51, 10.28], [3.91, 5.9, 10.28], [4.57, 2.57, 10.54], [4.96, 7.7, 10.74], [0.09, 4.53, 10.97], [0.09, 0.61, 10.97], [0.92, 9.05, 11.32], [0.92, 6.36, 11.32], [1.83, 1.22, 11.59], [1.83, 3.91, 11.59], [2.66, 5.75, 11.9], [2.66, 9.66, 11.9], [3.27, 2.57, 12.13], [3.65, 7.7, 12.28], [4.33, 0.76, 12.54], [4.33, 4.38, 12.54], [2.53, 9.52, 13.92], [2.53, 5.89, 13.92], [3.21, 2.57, 14.18], [3.6, 7.7, 14.33], [4.2, 4.52, 14.56], [4.2, 0.62, 14.56], [5.03, 9.05, 14.87], [5.03, 6.36, 14.87], [0.46, 1.22, 15.21], [0.46, 3.91, 15.21], [1.29, 5.75, 15.53], [1.29, 9.66, 15.53], [1.89, 2.57, 15.75], [2.28, 7.7, 15.9], [2.96, 0.76, 16.16], [2.96, 4.38, 16.16], [1.16, 9.52, 17.55], [1.16, 5.89, 17.55], [1.84, 2.57, 17.81], [2.23, 7.7, 17.95], [2.83, 4.52, 18.18], [2.83, 0.62, 18.18], [3.66, 9.05, 18.49], [3.66, 6.36, 18.49], [4.56, 1.22, 18.84], [4.56, 3.91, 18.84], [5.39, 5.75, 19.15], [5.39, 9.66, 19.15], [0.52, 2.57, 19.38], [0.91, 7.7, 19.52], [1.59, 0.76, 19.78], [1.59, 4.38, 19.78], [5.26, 9.52, 21.17], [5.26, 5.89, 21.17], [0.47, 2.57, 21.43], [0.86, 7.7, 21.57], [1.46, 4.52, 21.8], [1.46, 0.62, 21.8], [2.29, 9.05, 22.12], [2.29, 6.36, 22.12], [3.19, 1.22, 22.46], [3.19, 3.91, 22.46], [4.02, 5.75, 22.77], [4.02, 9.66, 22.77], [4.63, 2.57, 23.0], [5.01, 7.7, 23.15], [0.22, 0.76, 23.41], [0.22, 4.38, 23.41], [3.89, 9.52, 24.79], [3.89, 5.89, 24.79], [4.58, 2.57, 25.05], [4.96, 7.7, 25.2], [0.09, 4.52, 25.43], [0.09, 0.62, 25.43], [0.92, 9.05, 25.73], [0.92, 6.36, 25.73], [1.82, 1.23, 26.06], [1.82, 3.91, 26.06], [2.65, 5.73, 26.37], [2.65, 9.67, 26.36], [3.27, 2.55, 26.64], [3.63, 7.72, 26.75], [4.32, 0.76, 27.04], [4.32, 4.36, 27.05], [2.46, 9.56, 28.39], [2.47, 5.89, 28.36], [3.14, 2.54, 28.7], [3.56, 7.72, 28.79], [4.2, 4.49, 29.09], [4.17, 0.6, 29.12], [5.0, 9.04, 29.34], [4.95, 6.35, 29.45], [0.44, 1.24, 29.71], [0.44, 3.88, 29.69], [1.37, 5.72, 29.96], [1.34, 9.57, 29.97], [1.92, 2.55, 30.29], [2.14, 7.71, 30.32], [2.87, 0.7, 30.72], [2.84, 4.41, 30.62], [4.05, 0.84, 44.54], [0.28, 9.49, 43.97], [2.07, 5.29, 43.62], [4.09, 3.01, 43.41], [1.19, 3.03, 43.58], [2.12, 7.83, 43.77], [2.24, 0.78, 42.94], [0.17, 6.9, 42.64], [4.0, 5.23, 42.14], [3.77, 8.91, 42.26], [0.36, 3.75, 41.35], [0.34, 10.28, 41.43], [4.03, 1.55, 40.97], [2.06, 5.83, 40.69], [0.28, 8.13, 40.13], [2.93, 8.11, 40.11], [2.19, 2.84, 40.07], [2.06, 0.14, 39.55], [3.95, 4.31, 39.28], [0.33, 5.85, 38.93], [0.19, 2.11, 38.85], [3.98, 7.25, 38.01], [3.85, 0.72, 37.93], [0.24, 9.44, 37.59], [2.12, 5.27, 37.31], [3.85, 2.95, 36.73], [1.21, 2.98, 36.7], [2.07, 8.12, 36.75], [2.1, 0.67, 36.17], [0.24, 6.76, 35.9], [3.91, 5.17, 35.56], [3.97, 9.0, 35.46], [0.14, 3.7, 34.53], [0.31, 0.13, 34.51], [3.86, 1.53, 34.1], [2.06, 5.73, 34.06], [0.27, 8.13, 33.39], [2.9, 8.12, 33.4], [1.92, 2.73, 33.06], [1.87, 0.11, 32.58], [3.89, 4.15, 32.53], [0.27, 5.83, 32.46], [4.97, 1.33, 31.68], [3.81, 7.01, 31.47]], "largest_force_eV_per_A": 0.02}, "notes_on_the_results": {"warnings": ["Alone, the slab of Pd₇Se₄ has rearranged, moving an atom of Pd by 2.3 Å. Its bare levels are that slab's, and the work is measured against it.", "The joined cell is the search's own, and wasn't started again from the lower bare film, so it may not be the lowest. A lower one would have a higher work, and could have another line-up and dipole.", "The comparison with measurements had each search's own bare slabs and joined cell, so it doesn't test a work that is found this way."]}, "run_times": ["structure search with the learned potential PET-MAD and D3 (156 atoms): 647 s on 16 vCPUs (AMD EPYC).", "r²SCAN+rVV10 potentials and edges of a bulk crystal in our DFT code (16 atoms): 6 s on 16 vCPUs (AMD EPYC).", "HSE06 band edges of a bulk crystal in our DFT code (16 atoms): 13 s on 16 vCPUs (AMD EPYC).", "r²SCAN+rVV10 relaxation of a slab in our DFT code, 7 runs (44 to 156 atoms): 53 to 924 s each on 16 vCPUs (AMD EPYC, Intel Xeon).", "r²SCAN+rVV10 single point of a slab in our DFT code, 3 runs (156 atoms): 228 to 262 s each on 60 vCPUs (AMD EPYC, Intel Xeon).", "r²SCAN+rVV10 single point of a slab in our DFT code, 4 runs (44 to 112 atoms): 55 to 103 s each on 16 vCPUs (AMD EPYC, Intel Xeon).", "r²SCAN+rVV10 relaxation of the film that starts from the table's slab in our DFT code (44 atoms): 193 s on 16 vCPUs (Intel Xeon).", "r²SCAN+rVV10 single point of the film that starts from the table's slab in our DFT code (44 atoms): 181 s on 16 vCPUs (Intel Xeon).", "HSE06 band edges of Ta₃N₅, at listed points and over the zone, in our DFT code (16 atoms): 20 s on 16 vCPUs (AMD EPYC)."]}